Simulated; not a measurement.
{"formula": "BaYNi10", "space_group": "Pmmm", "property": "Bader charges", "method": {"name": "r²SCAN, with Bader's analysis of the density", "program": "our DFT code", "known_error": "In our tests on over 100 crystals, our DFT code's and VASP's mean charges of an element differed by 0.01 e in the median, and by about 0.3 e at most, in perchlorates, where our DFT code's match a calculation with all the electrons."}, "notes": ["A Bader charge is not an oxidation state: in a salt it's usually smaller, and in an alloy it also counts how the atoms share the space.", "Our own script averages the atoms' charges, and gives any maximum of the density on a bond between two like atoms of a non-metal or metalloid to those atoms.", "Electrons between the atoms, as in an electride, count as an atom's unless the density has a maximum there.", "The remaining notes are on the crystal's structure and ground state.", "r²SCAN can give a metal moments that are too large, or that the real one lacks, and can choose the wrong order."], "structure": {"cell": {"a": 3.901, "b": 4.978, "c": 8.68}, "sites": [["Ba", "1a", 0, 0, 0], ["Y", "1g", 0, 0.5, 0.5], ["Ni", "1d", 0.5, 0, 0.5], ["Ni", "1f", 0.5, 0.5, 0], ["Ni", "2q", 0, 0, 0.3423], ["Ni", "2r", 0, 0.5, 0.1793], ["Ni", "4v", 0.5, 0.2582, 0.2642]], "relaxed_in": "r²SCAN", "starting_structure": "a guess, made by putting other elements into a structure that a learned potential had relaxed, and scaling its cell"}, "values": {"mean_charges_e": {"Ba": 1.09, "Y": 1.75, "Ni": -0.28}, "mean_basin_volumes_Å3": {"Ba": 21.3, "Y": 14.1, "Ni": 13.3}}, "ground_state": {"method": "r²SCAN", "program": "our DFT code", "energy_above_hull_meV_per_atom": 69, "magnetic_order": "ferromagnetic"}, "run_times": {"this_property": ["Our DFT code, r²SCAN single point with Bader charges (12 atoms, 504 k-points, spin-polarised): 59 s on 16 vCPUs (AMD EPYC)."]}}